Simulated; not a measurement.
{"title": "N dissolved in NbAl₃, between its sites and at its vacancies", "series": ["Light impurities in NbAl₃, at Al vacancies", "Light impurities in NbAl₃, at Nb vacancies", "Light impurities in NbAl₃, between the sites", "N in intermetallic compounds, at vacancies", "N in intermetallic compounds, between the sites"], "method": "Plane-wave PAW DFT in VASP 6.6.1, in a neutral periodic cell of the ideal crystal, of fixed size, with no spin–orbit coupling. The supercells have no spin, though PBEsol tested the guest's main structures for a moment. The learned potentials PET-OMat-S 1.0 and PET-MAD-S 1.6 proposed structures and shaped the optimiser's steps, and give none of the values. r²SCAN relaxed them with quicker settings: a coarse 2×2×2 k-mesh, a smearing of 0.2 eV, a cutoff of 400 eV, and softer PAW datasets, some with fewer semicore shells. Those also gave the guest's force constants, by central differences with the host held still. Its final energies are single points at 500 eV, with the recommended or harder datasets, on a 5×5×4 mesh in the coarse mesh's density (Harris's energy), extrapolated from a smearing of 0.1 eV to none. For those each structure was given any symmetry that it had within 0.1 Å, and stretched to those datasets' lattice, which was relaxed at 800 eV. r²SCAN+rVV10, PBEsol and RPBE gave single points at those structures on the coarse mesh, stretched to each one's own lattice (for r²SCAN+rVV10 only to first order, by the pressure), and take r²SCAN's correction for the mesh and its force constants. Each relaxed its own gases and elements.", "search": "Each potential relaxed the guest from starts all over the crystal and within 2.8 Å of each vacancy, and shook the lowest forms. Forms with a neighbour of another element in the vacancy, and the guest at that neighbour's site, were also sought. r²SCAN screened the unlike low ones by single points, and relaxed the likeliest. A lower form can be missed, and the guest meets no other defect or guest. Twenty random cases were searched again, harder and from another seed but with the same potentials. They gave no lower interstitial, and one trap that was 0.04 eV lower. ", "definitions": "A solution energy is that of putting one guest atom in the crystal, in the lowest form found, and is positive where that costs energy. It's static unless it has the zero-point energies, of the guest and the gas alone. At a vacancy the guest may take the empty site or lie beside it, and the removed atom joins its own pure element (face-centred cubic Al; body-centred cubic Nb), so those energies are lower in a crystal that is poor in that element, and the sites are not for one equilibrium. A binding energy is that gained when an interstitial guest meets a vacancy that is already there. A solubility is the guests per host atom in equilibrium with 1 bar of each named gas, for an ideal gas and guests that don't meet. Above about −2 it only says how far the guest's activity must fall for the solution to be dilute, and any compound that the guest forms with the host would cap it. Values at a temperature count the guest's own harmonic vibrations and its equivalent places, but not the host's vibrations, expansion, melting or changes of phase, which can be worth a decade or two. A relaxation volume is the defect's swelling of the crystal at a fixed shape: the rise in the cell's pressure times its volume, over the bulk modulus for an even scaling of the perfect crystal. A free crystal's can differ much where the crystal is anisotropic or its atoms shift under pressure, and a small one even in sign. The strain energy is roughly what the even swelling would release, and hasn't been taken off.", "known_errors": "We found no sound measurement for this sort of guest and host, so these values are unchecked. In tests, a still finer mesh moved solution and binding energies by up to 0.07 eV (6%) in eight cases, harder datasets at 600 eV by up to 0.04 eV (1%) in six, and a self-consistent density moved five solution energies by up to 0.03 eV (1%). Seventeen metals' vacancies were within 3% of a second program's. The fine mesh's own correction can be 0.6 eV (20 to 60%), so the other methods, which borrow it, aren't wholly independent. The cell's size wasn't tested. Relaxation volumes come from the coarse mesh, and were up to 12% off for five interstitials, and probably about 20% for copper's vacancy, though one doubtful test gave 50%.", "host": {"name": "NbAl₃", "structure": "TiAl₃ type", "space_group": "I4/mmm (139)", "r²SCAN lattice constants, Å": [3.831, 3.831, 8.57], "r²SCAN bulk modulus, under a uniform stretch with no relaxation, GPa": 137, "supercell": "108 sites, about 12 Å or more from their images", "formation energy, eV per atom": {"r²SCAN": -0.48, "r²SCAN+rVV10": -0.48, "PBEsol": -0.42, "RPBE": -0.42}, "r²SCAN mean Bader charges, e": {"Nb": -0.7, "Al": 0.23}}, "forms": {"as an interstitial": {"solution energy, eV": {"from N₂ gas": {"static": {"r²SCAN": 0.7, "r²SCAN+rVV10": 0.58, "PBEsol": 0.49, "RPBE": 1.11}, "with zero-point energies": {"r²SCAN": 0.72, "r²SCAN+rVV10": 0.6, "PBEsol": 0.51, "RPBE": 1.13}}, "from NH₃, leaving H₂": {"static": {"r²SCAN": 1.69, "r²SCAN+rVV10": 1.58, "PBEsol": 1.72, "RPBE": 1.93}, "with zero-point energies": {"r²SCAN": 1.27, "r²SCAN+rVV10": 1.15, "PBEsol": 1.3, "RPBE": 1.52}}}, "agreement": "r²SCAN, r²SCAN+rVV10, PBEsol and RPBE put the static solution energy from N₂ gas from 0.49 to 1.11 eV, a spread of 89% of r²SCAN's value.", "log₁₀ of the solubility in this form": {"under N₂": {"100 °C": {"r²SCAN": -14.2, "r²SCAN+rVV10": -12.6, "PBEsol": -11.3, "RPBE": -19.7}, "400 °C": {"r²SCAN": -10.0, "r²SCAN+rVV10": -9.1, "PBEsol": -8.4, "RPBE": -13.0}, "800 °C": {"r²SCAN": -7.9, "r²SCAN+rVV10": -7.4, "PBEsol": -6.9, "RPBE": -9.9}}, "under NH₃ and H₂": {"100 °C": {"r²SCAN": -17.4, "r²SCAN+rVV10": -15.9, "PBEsol": -17.9, "RPBE": -20.8}, "400 °C": {"r²SCAN": -9.2, "r²SCAN+rVV10": -8.4, "PBEsol": -9.5, "RPBE": -11.1}, "800 °C": {"r²SCAN": -5.2, "r²SCAN+rVV10": -4.7, "PBEsol": -5.4, "RPBE": -6.4}}}, "r²SCAN's lowest form": {"form": "The guest lies 1.92 Å from the nearest site, which is one of Al.", "guest's nearest atoms' distances, Å": {"Al": [1.96, 1.96, 1.96, 1.96, 2.11], "Nb": [2.18]}, "guest's Bader charge, e": -2.67, "guest's Bader volume, Å³": 14.0, "quanta of the guest's vibrations, meV": [59, 61, 61], "relaxation volume, Å³": 6.0, "strain energy of the fixed cell, eV": 0.01, "atoms around the guest (x y z from it, Å)": "Al 1.96 0.00 0.14; Al 0.00 -1.96 0.14; Al 0.00 1.96 0.14; Al -1.96 0.00 0.14; Al 0.00 0.00 2.11; Nb 0.00 0.00 -2.18; Al 1.93 -1.93 -2.10; Al 1.93 1.93 -2.10; Al -1.93 -1.93 -2.10; Al -1.93 1.93 -2.10"}}, "at the Al vacancy": {"site": "Al has 2 kinds of site, and its lowest vacancy found is on the Wyckoff site 2b with or without the guest.", "lone vacancy's formation energy, eV": {"r²SCAN": 2.44, "r²SCAN+rVV10": 2.51, "PBEsol": 2.31, "RPBE": 2.07}, "solution energy, with the making of the vacancy, eV": {"from N₂ gas": {"static": {"r²SCAN": 1.78, "r²SCAN+rVV10": 1.72, "PBEsol": 1.48, "RPBE": 1.92}, "with zero-point energies": {"r²SCAN": 1.8, "r²SCAN+rVV10": 1.74, "PBEsol": 1.5, "RPBE": 1.94}}, "from NH₃, leaving H₂": {"static": {"r²SCAN": 2.77, "r²SCAN+rVV10": 2.72, "PBEsol": 2.71, "RPBE": 2.74}, "with zero-point energies": {"r²SCAN": 2.35, "r²SCAN+rVV10": 2.3, "PBEsol": 2.3, "RPBE": 2.33}}}, "binding energy, eV": {"static": {"r²SCAN": 1.37, "r²SCAN+rVV10": 1.37, "PBEsol": 1.31, "RPBE": 1.26}, "with zero-point energies": {"r²SCAN": 1.36, "r²SCAN+rVV10": 1.36, "PBEsol": 1.31, "RPBE": 1.26}}, "agreement": "r²SCAN, r²SCAN+rVV10, PBEsol and RPBE put the static binding energy from 1.26 to 1.37 eV, a spread of 8% of r²SCAN's value.", "log₁₀ of the vacancies per host atom that would trap half of the guests": {"100 °C": {"r²SCAN": -19.3, "r²SCAN+rVV10": -19.3, "PBEsol": -18.6, "RPBE": -17.9}, "400 °C": {"r²SCAN": -11.1, "r²SCAN+rVV10": -11.1, "PBEsol": -10.7, "RPBE": -10.3}, "800 °C": {"r²SCAN": -7.3, "r²SCAN+rVV10": -7.3, "PBEsol": -7.0, "RPBE": -6.8}}, "in r²SCAN": {"form": "The guest lies 1.9 Å from the nearest site, which is one of Al. Site with no atom of its own within 0.7 Å: Al (1.9 Å from the guest).", "guest's nearest atoms' distances, Å": {"Al": [1.98, 2.11, 2.11], "Nb": [2.02, 2.02]}, "guest's Bader charge, e": -2.16, "guest's Bader volume, Å³": 14.4, "quanta of the guest's vibrations, meV": [51, 56, 86], "relaxation volume, Å³": 2.4, "strain energy of the fixed cell, eV": 0.0, "atoms around the guest (x y z from it, Å)": "Al 0.00 1.98 0.00; Nb 2.02 0.01 0.00; Nb -2.02 0.01 0.00; Al 0.00 -0.08 -2.11; Al 0.00 -0.08 2.11; Al 1.95 1.91 -2.15; Al -1.95 1.91 -2.15; Al -1.95 1.91 2.15; Al 1.95 1.91 2.15; Al 1.96 -1.95 -2.11; Al -1.96 -1.95 -2.11; Al -1.96 -1.95 2.11; Al 1.96 -1.95 2.11"}}, "at the Nb vacancy": {"lone vacancy's formation energy, eV": {"r²SCAN": 2.8, "r²SCAN+rVV10": 2.84, "PBEsol": 2.49, "RPBE": 2.37}, "solution energy, with the making of the vacancy, eV": {"from N₂ gas": {"static": {"r²SCAN": 2.15, "r²SCAN+rVV10": 2.08, "PBEsol": 1.79, "RPBE": 2.23}, "with zero-point energies": {"r²SCAN": 2.16, "r²SCAN+rVV10": 2.08, "PBEsol": 1.8, "RPBE": 2.24}}, "from NH₃, leaving H₂": {"static": {"r²SCAN": 3.14, "r²SCAN+rVV10": 3.07, "PBEsol": 3.01, "RPBE": 3.05}, "with zero-point energies": {"r²SCAN": 2.71, "r²SCAN+rVV10": 2.64, "PBEsol": 2.59, "RPBE": 2.63}}}, "binding energy, eV": {"static": {"r²SCAN": 1.35, "r²SCAN+rVV10": 1.35, "PBEsol": 1.2, "RPBE": 1.24}, "with zero-point energies": {"r²SCAN": 1.36, "r²SCAN+rVV10": 1.36, "PBEsol": 1.2, "RPBE": 1.25}}, "agreement": "r²SCAN, r²SCAN+rVV10, PBEsol and RPBE put the static binding energy from 1.20 to 1.35 eV, a spread of 11% of r²SCAN's value.", "log₁₀ of the vacancies per host atom that would trap half of the guests": {"100 °C": {"r²SCAN": -19.0, "r²SCAN+rVV10": -19.1, "PBEsol": -17.0, "RPBE": -17.6}, "400 °C": {"r²SCAN": -10.9, "r²SCAN+rVV10": -10.9, "PBEsol": -9.7, "RPBE": -10.1}, "800 °C": {"r²SCAN": -7.1, "r²SCAN+rVV10": -7.1, "PBEsol": -6.4, "RPBE": -6.6}}, "in r²SCAN": {"form": "The guest lies 1.77 Å from the nearest site, which is one of Nb. Site with no atom of its own within 0.7 Å: Nb (1.8 Å from the guest).", "guest's nearest atoms' distances, Å": {"Al": [1.94, 1.94, 1.94, 1.94, 2.36]}, "guest's Bader charge, e": -2.64, "guest's Bader volume, Å³": 17.0, "quanta of the guest's vibrations, meV": [31, 69, 69], "relaxation volume, Å³": -0.6, "strain energy of the fixed cell, eV": 0.0, "atoms around the guest (x y z from it, Å)": "Al -1.91 0.00 0.36; Al 1.91 0.00 0.36; Al 0.00 -1.91 0.36; Al 0.00 1.91 0.36; Al 0.00 0.00 2.36; Al -1.86 -1.86 -1.82; Al -1.86 1.86 -1.82; Al 1.86 -1.86 -1.82; Al 1.86 1.86 -1.82"}}}, "run_times": ["a perfect crystal, relaxed in r²SCAN in VASP, 4 runs (1 to 4 atoms): 50 to 892 s each on 32 vCPUs (AMD EPYC).", "a perfect crystal, relaxed in PBEsol in VASP, 3 runs (1 to 4 atoms): 27 to 309 s each on 32 vCPUs (AMD EPYC).", "a perfect crystal, relaxed in RPBE in VASP, 3 runs (1 to 4 atoms): 27 to 471 s each on 32 vCPUs (AMD EPYC, Intel Xeon).", "a perfect crystal, relaxed in r²SCAN+rVV10 in VASP, 3 runs (1 to 4 atoms): 52 to 593 s each on 32 vCPUs (AMD EPYC).", "a reference gas, relaxed in r²SCAN in VASP, with its vibrations, 3 runs (2 to 4 atoms): 197 to 542 s each on 16 vCPUs (AMD EPYC).", "a reference gas, relaxed in PBEsol in VASP, with its vibrations, 3 runs (2 to 4 atoms): 131 to 211 s each on 16 vCPUs (AMD EPYC).", "a reference gas, relaxed in RPBE in VASP, with its vibrations, 3 runs (2 to 4 atoms): 90 to 210 s each on 16 vCPUs (AMD EPYC).", "a reference gas, relaxed in r²SCAN+rVV10 in VASP, with its vibrations, 3 runs (2 to 4 atoms): 550 to 1,448 s each on 16 vCPUs (AMD EPYC).", "single points in r²SCAN and r²SCAN+rVV10 in VASP, with Bader charges by critic2, and r²SCAN's levels on the fine mesh, 9 runs (107 to 109 atoms): 1,783 to 7,653 s each on 32 vCPUs (AMD EPYC, Intel Xeon).", "a PBEsol single point in VASP, on the coarse mesh, 9 runs (107 to 109 atoms): 289 to 613 s each on 16 vCPUs (AMD EPYC, Intel Xeon).", "a RPBE single point in VASP, on the coarse mesh, 9 runs (107 to 109 atoms): 448 to 663 s each on 16 vCPUs (AMD EPYC, Intel Xeon).", "a search for forms and paths with the learned potential PET-OMat-S 1.0, which only proposes structures (109 atoms): 1,299 s on 8 vCPUs (AMD EPYC).", "a search for forms and paths with the learned potential PET-MAD-S 1.6, which only proposes structures (109 atoms): 2,048 s on 8 vCPUs (AMD EPYC).", "the choice of the next runs, with any further paths from the learned potential PET-OMat-S 1.0, 6 runs: 1 to 3 s each on 4 vCPUs (AMD EPYC, Intel Xeon).", "a r²SCAN single point in VASP, to screen a proposed structure, 27 runs (107 to 109 atoms): 411 to 1,610 s each on 16 vCPUs (AMD EPYC, Intel Xeon).", "a r²SCAN relaxation in VASP, with the guest's force constants, 3 runs (108 to 109 atoms): 2,117 to 2,588 s each on 32 vCPUs (AMD EPYC, Intel Xeon).", "a r²SCAN search for a saddle in VASP, with the guest's force constants and a descent to its ends, 4 runs (109 atoms): 3,611 to 6,304 s each on 32 vCPUs (AMD EPYC, Intel Xeon).", "PBEsol single points in VASP, with and without spin, 4 runs (108 to 109 atoms): 1,160 to 1,553 s each on 16 vCPUs (AMD EPYC).", "a search for single sites' forms with the learned potential PET-MAD-S 1.6, which only proposes structures, 2 runs (107 atoms): 282 to 383 s each on 4 vCPUs (Intel Xeon).", "a search for single sites' forms with the learned potential PET-OMat-S 1.0, which only proposes structures, 2 runs (107 atoms): 157 to 212 s each on 4 vCPUs (Intel Xeon).", "a r²SCAN relaxation in VASP, 2 runs (107 atoms): 784 to 1,530 s each on 32 vCPUs (AMD EPYC, Intel Xeon).", "a search for the guest's forms at a vacancy with the learned potential PET-OMat-S 1.0, which only proposes structures, 4 runs (108 atoms): 125 to 263 s each on 8 vCPUs (AMD EPYC, Intel Xeon).", "a search for the guest's forms at a vacancy with the learned potential PET-MAD-S 1.6, which only proposes structures, 2 runs (108 atoms): 313 to 448 s each on 8 vCPUs (AMD EPYC)."]}